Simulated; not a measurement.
{"series": "Local modes of In_Ga–Si_Ga(+1) across hosts", "what_changes": "the host", "about": "These values are gathered from the members' own records, and the series may have further members that aren't given here. A pair of members is compared in the methods that have both. The methods disagree on it if two put it in opposite orders, each by more than any stated margin, and it's otherwise too close to tell if one is within that margin. Signs are counted likewise. A percentage is null where the mean size is within the margin. Agreement between methods doesn't show that they're right.", "quantities": [{"quantity": "the harmonic wavenumber of the highest local vibrational mode of the defect's light atoms and their neighbours, in cm⁻¹", "methods_and_checks": ["Plane-wave PAW DFT in VASP, by finite displacements, in cells of 64 to 224 sites. Each method relaxes the defect itself, on one fixed lattice. A mode counts as local only outside the host's phonon bands, so a defect with none may still vibrate faster than one whose mode lies in a gap between them. Another method's value is for the mode that is highest in r²SCAN, though it may not be that method's own highest. It's r²SCAN's value times their ratio, which may be from a smaller cell or fewer k-points. A small v is a vacancy. For modes of heavier atoms, r²SCAN passed a check against 45 measured lines in semiconductors, with none in an oxide. It found no mode for one. Its harmonic values of the rest were 2.0% off on average and 9% at worst, and its changes between defects in one host were 8% off, with the right sign in 269 of the 270 that were over 3%. HSE06 was about 2% off, and PBEsol and RPBE 3 to 4% too low."], "members": [{"member": "wurtzite GaN", "note": "In r²SCAN it lies 9% above the host's phonon bands. The light atom with the largest share is Si (21%), which is nearest to N at 1.76 Å and N at 1.77 Å.", "r²SCAN": 809.0, "HSE06": 813.0, "PBEsol": 787.0, "RPBE": 806.0}, {"member": "β-Ga₂O₃", "note": "In r²SCAN it lies 12% above the host's phonon bands. The light atom with the largest share is Si (37%), which is nearest to O at 1.64 Å and O at 1.64 Å.", "r²SCAN": 909.0, "HSE06": 914.0, "PBEsol": 885.0, "RPBE": 896.0}], "agreement": {"margin": 10.0, "all methods": {"on_each_member's_sign": {"agree": 2, "disagree": 0}, "on_each_pair's_order": {"agree": 1, "disagree": 0}}, "HSE06 against r²SCAN": {"on_each_member's_sign": {"agree": 2, "disagree": 0}, "on_each_pair's_order": {"agree": 1, "disagree": 0}, "mean_difference": 4.5, "mean_absolute_difference_as_percent_of_the_mean_size": 0.5, "mean_absolute_difference_in_changes_between_members_as_percent_of_their_mean_size": 1.0}, "PBEsol against r²SCAN": {"on_each_member's_sign": {"agree": 2, "disagree": 0}, "on_each_pair's_order": {"agree": 1, "disagree": 0}, "mean_difference": -23.0, "mean_absolute_difference_as_percent_of_the_mean_size": 2.7, "mean_absolute_difference_in_changes_between_members_as_percent_of_their_mean_size": 2.0}, "RPBE against r²SCAN": {"on_each_member's_sign": {"agree": 2, "disagree": 0}, "on_each_pair's_order": {"agree": 1, "disagree": 0}, "mean_difference": -8.0, "mean_absolute_difference_as_percent_of_the_mean_size": 0.9, "mean_absolute_difference_in_changes_between_members_as_percent_of_their_mean_size": 10.0}}}]}